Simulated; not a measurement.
{"material": "Immm Nb₃B₄(001) on Pnma SrCaGe(100)", "family": "metals on semiconductors and insulators", "design": {"substrate": "SrCaGe", "film": "Nb3B4", "fit": 1}, "method": "One abrupt interface between two stoichiometric slabs in vacuum, at 0 K, with the film strained to the substrate. Indices are on the axes of each space group's standard setting. Each crystal was relaxed beforehand in r²SCAN+rVV10 in VASP. The learned potential PET-MAD ranked its faces and endings, and with D3 chose the arrangement, and but for magnetic metals and some other magnets set the film's thinning and inner displacements and each slab's far face, which DFT holds as they are. r²SCAN+rVV10 in our DFT code (PAW, 480 eV, dipole correction) relaxed up to 6 Å on each side of the interface, and the same atoms of each slab alone, for up to three pairs of endings. The values are those of the pair with the highest work of separation less the cost of its two cuts, which is the potential's less what the bare slabs gain in DFT. Band edges are those of the unstrained bulk crystals in HSE06, plus any spin–orbit shift from r²SCAN in VASP, lined up by the atoms' potentials in each slab's middle, and followed to the interface along any field there.", "check_against_measurements": {"summary": "The barriers were compared with published measurements on 249 pairs, whatever face was measured and with a pair's two barriers related by its measured gap, and were 0.45 eV off for electrons and 0.53 for holes (root mean square), with the largest misses on wide gaps. Their differences between two substrates under one metal beat predicting none, though for electrons only narrowly without the gaps of over 5 eV, but those between two metals on one substrate didn't: they were 0.44 eV off against 0.38, though 70% of those measured at 0.2 eV or more had the right sign. The works were compared with those of 62 pairs, mostly from liquid drops on ceramics or glass and then raised by 28% (the median by which the solid metals' calculated surface energies exceed their liquids' measured surface tensions), and were 0.76 J/m² too high on average, most of all on nitrides, SiC and diamond, and their differences were worse than predicting none (1.04 against 0.54 J/m²). The dipole is unchecked. Where two metals' barriers were calculated to differ by 0.65 eV or more, the measured difference was typically a third of that, so a ranking of metals is the calculation's, and may not hold in real contacts. The 25 electron barriers that were calculated at 0.6 eV or less, with 1.5 eV or more for holes, were 0.5 eV too low on average. About a fifth of the library was added after this comparison: most of its magnets, ordered alloys and semimetals, every crystal of over 24 atoms, and those with Pr, Nd or a noble gas. Eleven electron barriers with those metals, seven of them Cr's, were then 0.77 eV off, or 0.43 without Cr on BN, which was 2.2 eV too low. Three more were stopped unfinished.", "properties": {"electron barrier": {"bar": "missed, with an error in a change of substrate of 0.63 eV, against a bar of 0.40 and 1.31 for predicting no change", "least_change_taken_as_resolved": "0.65 eV"}, "hole barrier": {"bar": "missed, with an error in a change of substrate of 0.80 eV, against a bar of 0.40 and 1.71 for predicting no change", "least_change_taken_as_resolved": "0.8 eV"}}, "failed": {"a barrier's change between two metals on one substrate": "an error of 0.44 eV, against a bar of 0.40 and 0.38 for predicting no change", "work of separation": "an error in a change of 1.04 J/m², against a bar of 0.45 and 0.54 for predicting no change"}}, "known_limit": "Against measurements of liquid metals on crystals with a gap, this method's works of separation did worse than predicting no change. They are those of ideal, clean faces, and can be many times the measured ones, above all on diamond, SiC and nitrides.", "warnings": ["Nothing tests how far the two crystals would react in time, or whether this interface could be grown. Other faces, endings or oxygen contents can give very different values."], "caution": "Some of these results are doubtful; see the notes after them.", "substrate": {"formula": "SrCaGe", "space_group": "Pnma", "lattice_lengths_A": [8.089, 4.923, 9.116], "face": "(100)", "cells_in_the_ending": 1, "outer_planes_before_relaxing": "Sr, Ca at 1.0 Å, Ge₂ at 1.8 Å, Ca at 2.7 Å", "on_the_relaxed_bare_face": "each element's outermost atom lies at a depth of 0.0 Å for Sr, 0.6 Å for Ca and 1.3 Å for Ge", "hse06_gap_eV": 0.86, "r2scan_rvv10_gap_without_spin_orbit_coupling_eV": 0.73, "spin_orbit_coupling_included": true, "bare_ionisation_energy_eV": 2.44, "bare_electron_affinity_eV": 1.59}, "film": {"formula": "Nb3B4", "space_group": "Immm", "lattice_lengths_A": [3.141, 3.298, 14.069], "face": "(001)", "cells_in_the_ending": 1, "outer_planes_before_relaxing": "Nb, B at 0.7 Å, B at 1.7 Å, Nb at 2.6 Å", "on_the_relaxed_bare_face": "each element's outermost atom lies at a depth of 0.0 Å for Nb and 0.7 Å for B", "note": "The lattice lengths are the unstrained crystal's, and the bare levels the strained film's.", "bare_work_function_eV": 4.26}, "fit": "9 cells of Nb₃B₄(001) on 2 of SrCaGe(100), with [100] along [001], in 89.7 Å² and 198 atoms; the film is strained by −0.5% and −3.3% in the plane and +1.0% along its normal", "values": {"electron_barrier_eV": 0.49, "hole_barrier_eV": 0.37, "work_of_separation_J_per_m2": 1.56, "shortest_distance_across_A": 2.49, "interface_dipole_eV": 2.19}, "standard_errors": {}, "definitions": {"electron_barrier_eV": "The substrate's conduction edge less the Fermi level.", "hole_barrier_eV": "The Fermi level less the substrate's valence edge.", "work_of_separation_J_per_m2": "The energy to part the interface into two relaxed slabs, with the film still strained.", "shortest_distance_across_A": "The shortest distance between an atom of the substrate and one of the film.", "interface_dipole_eV": "How far joining raises the film's levels against the substrate's, from where a common vacuum level puts them."}, "search": ["the learned potential PET-MAD, with D3's dispersion, relaxed 32 placings, and has a work of separation of 1.66 J/m² for this one", "SrCaGe ends, before relaxing and in one cell of its face, in Sr, Ca at 1.0 Å, Ge₂ at 1.8 Å, Ca at 2.7 Å", "Nb₃B₄ ends, before relaxing and in one cell of its face, in Nb, B at 0.7 Å, B at 1.7 Å, Nb at 2.6 Å"], "other_endings": [], "bonding": "shortest distance across 2.49 Å (B–Ge, the film's atom first); contacts within 1.17 times their covalent radii and 0.7 Å of both atoms' shortest: Nb–Ge 10.0 per nm² at 2.75–3.31 Å, Nb–Sr 5.6 per nm² at 2.88–3.49 Å, Nb–Ca 10.0 per nm² at 3.10–3.90 Å, B–Sr 2.2 per nm² at 3.21–3.23 Å", "structure": {"cell_A": [[0.0, 9.116, 0.0], [-9.845, 0.0, 0.0], [0.0, 0.0, 51.2]], "symbols": "Sr Ca Ge Ge Ca Sr Sr Ca Ge Ge Ca Sr Sr Ca Ge Ge Ca Sr Sr Ca Ge Ge Ca Sr Sr Ca Ge Ge Ca Sr Sr Ca Ge Ge Ca Sr Sr Ca Ge Ge Ca Sr Sr Ca Ge Ge Ca Sr Sr Ca Ge Ge Ca Sr Sr Ca Ge Ge Ca Sr Sr Ca Ge Ge Ca Sr Sr Ca Ge Ge Ca Sr Nb B B Nb B B Nb Nb B B Nb B B Nb Nb B B Nb B B Nb Nb B B Nb B B Nb Nb B B Nb B B Nb Nb B B Nb B B Nb Nb B B Nb B B Nb Nb B B Nb B B Nb Nb B B Nb B B Nb Nb B B Nb B B Nb Nb B B Nb B B Nb Nb B B Nb B B Nb Nb B B Nb B B Nb Nb B B Nb B B Nb Nb B B Nb B B Nb Nb B B Nb B B Nb Nb B B Nb B B Nb Nb B B Nb B B Nb", "substrate_atoms": 72, "positions_from_the_learned_potential_A": [[-3.69, 7.44, 6.73], [-3.7, 3.66, 7.37], [-1.23, 5.6, 7.95], [-3.69, 0.96, 8.57], [-1.23, 8.57, 9.14], [-1.23, 2.92, 10.09], [-3.69, 6.22, 10.47], [-3.69, 0.67, 11.55], [-1.23, 8.15, 12.18], [-3.69, 3.59, 12.45], [-1.23, 5.23, 13.14], [-1.23, 1.63, 14.16], [-3.69, 7.48, 14.51], [-3.69, 3.88, 15.53], [-1.23, 5.52, 16.22], [-3.69, 0.97, 16.5], [-1.23, 8.44, 17.19], [-1.23, 2.93, 18.21], [-3.69, 6.19, 18.56], [-3.69, 0.68, 19.58], [-1.23, 8.15, 20.27], [-3.69, 3.59, 20.54], [-1.23, 5.23, 21.23], [-1.23, 1.63, 22.25], [-3.69, 7.48, 22.6], [-3.69, 3.88, 23.62], [-1.23, 5.52, 24.31], [-3.69, 0.97, 24.58], [-1.62, 8.29, 25.68], [-1.27, 2.8, 26.13], [-3.19, 5.9, 28.76], [-3.78, 0.46, 29.33], [-1.12, 8.4, 28.77], [-3.33, 3.26, 30.52], [-9.81, 5.94, 29.77], [-0.43, 2.3, 29.83], [-8.61, 7.44, 6.73], [-8.62, 3.66, 7.37], [-6.15, 5.6, 7.95], [-8.61, 0.96, 8.57], [-6.15, 8.57, 9.14], [-6.15, 2.92, 10.09], [-8.61, 6.22, 10.47], [-8.62, 0.67, 11.55], [-6.15, 8.15, 12.18], [-8.61, 3.59, 12.45], [-6.15, 5.23, 13.14], [-6.15, 1.63, 14.16], [-8.61, 7.48, 14.51], [-8.61, 3.88, 15.53], [-6.15, 5.52, 16.22], [-8.61, 0.97, 16.5], [-6.15, 8.44, 17.19], [-6.15, 2.93, 18.21], [-8.61, 6.19, 18.56], [-8.61, 0.68, 19.58], [-6.15, 8.15, 20.27], [-8.61, 3.59, 20.54], [-6.15, 5.23, 21.23], [-6.15, 1.63, 22.25], [-8.61, 7.48, 22.6], [-8.61, 3.88, 23.62], [-6.15, 5.52, 24.31], [-8.61, 0.97, 24.58], [-5.8, 8.25, 25.46], [-6.14, 2.88, 26.02], [-8.69, 6.24, 26.2], [-8.38, 0.57, 27.76], [-6.63, 0.3, 30.52], [-8.62, 3.77, 27.82], [-6.61, 6.67, 29.57], [-6.4, 3.24, 29.73], [-3.34, 6.32, 44.47], [-1.7, 7.84, 43.74], [-1.69, 6.32, 42.81], [-3.34, 7.84, 41.89], [-1.7, 0.24, 40.98], [-4.98, 7.84, 40.03], [-3.34, 0.24, 39.29], [-1.69, 7.84, 37.44], [-3.33, 6.32, 36.7], [-3.33, 7.83, 35.74], [-4.97, 6.32, 34.82], [-3.32, 7.83, 33.89], [-3.35, 0.22, 33.0], [-4.98, 7.82, 32.19], [-0.05, 6.32, 44.47], [-8.26, 7.84, 43.74], [-8.26, 6.32, 42.81], [-0.05, 7.84, 41.89], [-8.26, 0.24, 40.98], [-1.7, 7.84, 40.03], [-0.05, 0.24, 39.29], [-8.26, 7.84, 37.44], [-0.05, 6.32, 36.69], [-0.06, 7.84, 35.73], [-1.68, 6.33, 34.8], [-0.07, 7.83, 33.86], [-0.05, 0.24, 32.97], [-1.71, 7.86, 32.09], [-6.62, 6.32, 44.47], [-4.98, 7.84, 43.74], [-4.98, 6.32, 42.81], [-6.62, 7.84, 41.89], [-4.98, 0.24, 40.98], [-8.26, 7.84, 40.03], [-6.62, 0.24, 39.29], [-4.98, 7.84, 37.44], [-6.62, 6.32, 36.69], [-6.62, 7.83, 35.75], [-8.27, 6.32, 34.81], [-6.61, 7.83, 33.91], [-6.6, 0.24, 33.06], [-8.23, 7.85, 32.2], [-3.34, 0.24, 44.47], [-1.7, 1.76, 43.74], [-1.69, 0.24, 42.81], [-3.34, 1.76, 41.89], [-1.7, 3.28, 40.98], [-4.98, 1.76, 40.03], [-3.34, 3.28, 39.29], [-1.69, 1.76, 37.44], [-3.33, 0.24, 36.7], [-3.33, 1.76, 35.76], [-4.97, 0.23, 34.84], [-3.35, 1.75, 33.96], [-3.35, 3.28, 33.09], [-4.96, 1.75, 32.27], [-0.05, 0.24, 44.47], [-8.26, 1.76, 43.74], [-8.26, 0.24, 42.81], [-0.05, 1.76, 41.89], [-8.26, 3.28, 40.98], [-1.7, 1.76, 40.03], [-0.05, 3.28, 39.29], [-8.26, 1.76, 37.44], [-0.06, 0.24, 36.69], [-0.05, 1.76, 35.74], [-1.69, 0.23, 34.82], [-0.05, 1.76, 33.92], [-0.07, 3.26, 32.96], [-1.77, 1.74, 32.32], [-6.62, 0.24, 44.47], [-4.98, 1.76, 43.74], [-4.98, 0.24, 42.81], [-6.62, 1.76, 41.89], [-4.98, 3.28, 40.98], [-8.26, 1.76, 40.03], [-6.62, 3.28, 39.29], [-4.98, 1.76, 37.44], [-6.62, 0.24, 36.7], [-6.62, 1.76, 35.75], [-8.26, 0.23, 34.83], [-6.61, 1.77, 33.94], [-6.59, 3.29, 32.97], [-8.21, 1.75, 32.29], [-3.34, 3.28, 44.47], [-1.7, 4.8, 43.74], [-1.69, 3.28, 42.81], [-3.34, 4.8, 41.89], [-1.7, 6.32, 40.98], [-4.98, 4.8, 40.03], [-3.34, 6.32, 39.29], [-1.69, 4.8, 37.44], [-3.34, 3.28, 36.7], [-3.33, 4.81, 35.75], [-4.98, 3.29, 34.84], [-3.34, 4.81, 33.93], [-3.32, 6.33, 32.99], [-4.93, 4.84, 32.21], [-0.05, 3.28, 44.47], [-8.26, 4.8, 43.74], [-8.26, 3.28, 42.81], [-0.05, 4.8, 41.89], [-8.26, 6.32, 40.98], [-1.7, 4.8, 40.03], [-0.05, 6.32, 39.29], [-8.26, 4.8, 37.44], [-0.05, 3.28, 36.7], [-0.05, 4.8, 35.73], [-1.69, 3.28, 34.84], [-0.06, 4.8, 33.89], [-0.07, 6.32, 32.92], [-1.74, 4.79, 32.23], [-6.62, 3.28, 44.47], [-4.98, 4.8, 43.74], [-4.98, 3.28, 42.81], [-6.62, 4.8, 41.89], [-4.98, 6.32, 40.98], [-8.26, 4.8, 40.03], [-6.62, 6.32, 39.29], [-4.98, 4.8, 37.44], [-6.62, 3.28, 36.7], [-6.62, 4.8, 35.74], [-8.26, 3.28, 34.83], [-6.61, 4.8, 33.9], [-6.62, 6.32, 32.98], [-8.25, 4.79, 32.22]], "relaxed_positions_A": [[-3.69, 7.44, 6.73], [-3.7, 3.66, 7.37], [-1.23, 5.6, 7.95], [-3.69, 0.96, 8.57], [-1.23, 8.57, 9.14], [-1.23, 2.92, 10.09], [-3.69, 6.22, 10.47], [-3.69, 0.67, 11.55], [-1.23, 8.15, 12.18], [-3.69, 3.59, 12.45], [-1.23, 5.23, 13.14], [-1.23, 1.63, 14.16], [-3.69, 7.48, 14.51], [-3.69, 3.88, 15.53], [-1.23, 5.52, 16.22], [-3.69, 0.97, 16.5], [-1.23, 8.44, 17.19], [-1.23, 2.93, 18.21], [-3.69, 6.19, 18.56], [-3.69, 0.68, 19.58], [-1.23, 8.15, 20.27], [-3.69, 3.59, 20.54], [-1.23, 5.23, 21.23], [-1.23, 1.63, 22.25], [-3.69, 7.48, 22.6], [-3.69, 3.88, 23.62], [-1.23, 5.52, 24.31], [-3.69, 0.97, 24.58], [-1.63, 8.3, 25.72], [-1.27, 2.82, 26.16], [-3.12, 5.82, 28.75], [-3.82, 0.47, 29.25], [-1.13, 8.43, 28.88], [-3.34, 3.26, 30.55], [-9.78, 5.97, 29.8], [-0.45, 2.36, 29.86], [-8.61, 7.44, 6.73], [-8.62, 3.66, 7.37], [-6.15, 5.6, 7.95], [-8.61, 0.96, 8.57], [-6.15, 8.57, 9.14], [-6.15, 2.92, 10.09], [-8.61, 6.22, 10.47], [-8.62, 0.67, 11.55], [-6.15, 8.15, 12.18], [-8.61, 3.59, 12.45], [-6.15, 5.23, 13.14], [-6.15, 1.63, 14.16], [-8.61, 7.48, 14.51], [-8.61, 3.88, 15.53], [-6.15, 5.52, 16.22], [-8.61, 0.97, 16.5], [-6.15, 8.44, 17.19], [-6.15, 2.93, 18.21], [-8.61, 6.19, 18.56], [-8.61, 0.68, 19.58], [-6.15, 8.15, 20.27], [-8.61, 3.59, 20.54], [-6.15, 5.23, 21.23], [-6.15, 1.63, 22.25], [-8.61, 7.48, 22.6], [-8.61, 3.88, 23.62], [-6.15, 5.52, 24.31], [-8.61, 0.97, 24.58], [-5.82, 8.28, 25.44], [-6.12, 2.89, 26.06], [-8.68, 6.28, 26.21], [-8.38, 0.57, 27.8], [-6.63, 0.28, 30.56], [-8.62, 3.84, 27.92], [-6.59, 6.65, 29.57], [-6.36, 3.2, 29.74], [-3.34, 6.3, 44.5], [-1.7, 7.82, 43.77], [-1.7, 6.3, 42.84], [-3.34, 7.82, 41.92], [-1.7, 0.23, 41.01], [-4.98, 7.82, 40.06], [-3.34, 0.22, 39.32], [-1.7, 7.82, 37.47], [-3.34, 6.3, 36.71], [-3.34, 7.82, 35.76], [-4.98, 6.31, 34.83], [-3.33, 7.81, 33.89], [-3.36, 0.2, 33.02], [-4.97, 7.82, 32.19], [-0.06, 6.3, 44.5], [-8.26, 7.82, 43.77], [-8.26, 6.3, 42.84], [-0.06, 7.82, 41.92], [-8.26, 0.23, 41.01], [-1.7, 7.82, 40.06], [-0.06, 0.22, 39.32], [-8.26, 7.82, 37.47], [-0.06, 6.3, 36.7], [-0.06, 7.82, 35.75], [-1.68, 6.31, 34.82], [-0.09, 7.81, 33.83], [-0.07, 0.23, 32.98], [-1.76, 7.85, 32.08], [-6.62, 6.3, 44.5], [-4.98, 7.82, 43.77], [-4.98, 6.3, 42.84], [-6.62, 7.82, 41.92], [-4.98, 0.23, 41.01], [-8.26, 7.82, 40.06], [-6.62, 0.22, 39.32], [-4.98, 7.82, 37.47], [-6.63, 6.3, 36.7], [-6.63, 7.82, 35.76], [-8.28, 6.31, 34.81], [-6.62, 7.82, 33.89], [-6.6, 0.22, 33.05], [-8.24, 7.85, 32.19], [-3.34, 0.22, 44.5], [-1.7, 1.74, 43.77], [-1.7, 0.23, 42.84], [-3.34, 1.74, 41.92], [-1.7, 3.26, 41.01], [-4.98, 1.74, 40.06], [-3.34, 3.26, 39.32], [-1.7, 1.74, 37.47], [-3.34, 0.22, 36.72], [-3.34, 1.74, 35.77], [-4.98, 0.22, 34.86], [-3.35, 1.73, 33.96], [-3.36, 3.26, 33.07], [-4.94, 1.72, 32.27], [-0.06, 0.22, 44.5], [-8.26, 1.74, 43.77], [-8.26, 0.23, 42.84], [-0.06, 1.74, 41.92], [-8.26, 3.26, 41.01], [-1.7, 1.74, 40.06], [-0.06, 3.26, 39.32], [-8.26, 1.74, 37.47], [-0.06, 0.22, 36.7], [-0.06, 1.74, 35.75], [-1.7, 0.21, 34.83], [-0.06, 1.74, 33.9], [-0.07, 3.25, 32.94], [-1.79, 1.72, 32.32], [-6.62, 0.22, 44.5], [-4.98, 1.74, 43.77], [-4.98, 0.23, 42.84], [-6.62, 1.74, 41.92], [-4.98, 3.26, 41.01], [-8.26, 1.74, 40.06], [-6.62, 3.26, 39.32], [-4.98, 1.74, 37.47], [-6.62, 0.22, 36.71], [-6.62, 1.75, 35.76], [-8.27, 0.22, 34.83], [-6.61, 1.76, 33.91], [-6.59, 3.27, 32.94], [-8.22, 1.72, 32.28], [-3.34, 3.26, 44.5], [-1.7, 4.78, 43.77], [-1.7, 3.26, 42.84], [-3.34, 4.78, 41.92], [-1.7, 6.3, 41.01], [-4.98, 4.78, 40.06], [-3.34, 6.3, 39.32], [-1.7, 4.78, 37.47], [-3.34, 3.27, 36.72], [-3.34, 4.79, 35.76], [-4.99, 3.27, 34.85], [-3.33, 4.79, 33.92], [-3.32, 6.31, 33.0], [-4.91, 4.83, 32.2], [-0.06, 3.26, 44.5], [-8.26, 4.78, 43.77], [-8.26, 3.26, 42.84], [-0.06, 4.78, 41.92], [-8.26, 6.3, 41.01], [-1.7, 4.78, 40.06], [-0.06, 6.3, 39.32], [-8.26, 4.78, 37.47], [-0.06, 3.27, 36.7], [-0.06, 4.79, 35.74], [-1.69, 3.27, 34.84], [-0.05, 4.79, 33.85], [-0.08, 6.31, 32.9], [-1.75, 4.76, 32.23], [-6.62, 3.26, 44.5], [-4.98, 4.78, 43.77], [-4.98, 3.26, 42.84], [-6.62, 4.78, 41.92], [-4.98, 6.3, 41.01], [-8.26, 4.78, 40.06], [-6.62, 6.3, 39.32], [-4.98, 4.78, 37.47], [-6.63, 3.27, 36.7], [-6.63, 4.79, 35.75], [-8.26, 3.27, 34.83], [-6.62, 4.79, 33.86], [-6.61, 6.32, 32.96], [-8.25, 4.78, 32.21]], "largest_force_eV_per_A": 0.044}, "notes_on_the_results": {"warnings": ["The joined cell has rearranged, moving an atom of Ge in SrCaGe by 2.6 Å, and another search could end elsewhere."]}, "run_times": ["structure search with the learned potential PET-MAD and D3 (198 atoms): 310 s on 16 vCPUs (AMD EPYC).", "r²SCAN+rVV10 potentials and edges of a bulk crystal in our DFT code (12 atoms): 16 s on 16 vCPUs (AMD EPYC).", "HSE06 band edges of a bulk crystal in our DFT code (12 atoms): 9 s on 16 vCPUs (AMD EPYC).", "r²SCAN+rVV10 relaxation of a slab in our DFT code, 3 runs (72 to 198 atoms): 82 to 553 s each on 16 vCPUs (AMD EPYC).", "r²SCAN+rVV10 single point of a slab in our DFT code (198 atoms): 730 s on 60 vCPUs (AMD EPYC).", "r²SCAN+rVV10 single point of a slab in our DFT code, 2 runs (72 to 126 atoms): 100 to 133 s each on 16 vCPUs (AMD EPYC)."]}